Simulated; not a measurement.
{"series": "The cleavage of fcc Cu on (1 1 1), with guests on Cu sites, 1 in 1 cell", "what_changes": "the guest", "about": "These values are gathered from the members' own records, and the series may have further members that aren't given here. A pair of members is compared in the methods that have both. The methods disagree on it if two put it in opposite orders, each by more than any stated margin, and it's otherwise too close to tell if one is within that margin. Signs are counted likewise. A percentage is null where the mean size is within the margin. Agreement between methods doesn't show that they're right.", "quantities": [{"quantity": "the change in the relaxed work of separation, in eV for each guest", "methods_and_checks": ["The work of separation is the energy to part the crystal at a cut, per unit area, and so is the sum of the two new faces' energies. The rigid one moves the two sides apart with no atom relaxed, and the traction is its slope with the opening. The relaxed work's change for each guest is the guest's energy on the new face less that in the crystal, which is the segregation energy in Rice and Wang's theory of embrittlement. A negative one weakens the crystal. The number of guests is fixed, as in a fast fracture, and every cell is neutral. r²SCAN relaxed a member in VASP 6.6.1 (a patched build), and any other functional is a single point on its structures, strained to its own lattice but for HSE06 and r²SCAN+rVV10. On the cases calculated so far, the main method missed its check against published measurements, most of them taken from abstracts or at second hand: against solutes' measured enthalpies of segregation to elements' surfaces, the sign was right in 63 of 69. The size was off by 85% (0.33 eV) at the median of 30, and typically 1.7 times the measured one, and the order was right in 87% of the pairs whose measurements differ by over 30%."], "members": [{"member": "Al", "r2SCAN": -0.22, "PBEsol": -0.22, "RPBE": -0.11, "r2SCAN+rVV10": -0.25}, {"member": "S", "r2SCAN": -0.65, "PBEsol": -0.66, "RPBE": -0.58, "r2SCAN+rVV10": -0.67}, {"member": "Mn", "r2SCAN": 0.09, "PBEsol": 0.3, "RPBE": 0.22, "r2SCAN+rVV10": 0.09}, {"member": "Ru", "note": "From either of two starts, a single point for PBEsol's value kept under half the moments of the state that it repeats, so it may be another magnetic state's. From either of two starts, a single point for RPBE's value kept under half the moments of the state that it repeats, so it may be another magnetic state's.", "r2SCAN": 0.18, "PBEsol": 0.22, "RPBE": 0.25, "r2SCAN+rVV10": 0.21}, {"member": "Ag", "r2SCAN": -0.36, "PBEsol": -0.34, "RPBE": -0.3, "r2SCAN+rVV10": -0.35}, {"member": "In", "r2SCAN": -0.68, "PBEsol": -0.65, "RPBE": -0.53, "r2SCAN+rVV10": -0.7}, {"member": "Sn", "r2SCAN": -0.65, "PBEsol": -0.62, "RPBE": -0.52, "r2SCAN+rVV10": -0.66}, {"member": "Bi", "note": "The guests by themselves part the crystal by 1.7 Å, so the work is only what is left of it. A work under about 0.02 J/m², or a traction under about 0.5 GPa, is within its error of zero.", "r2SCAN": -0.74, "PBEsol": -0.71, "RPBE": -0.6, "r2SCAN+rVV10": -0.76}], "agreement": {"margin": 0.03, "all methods": {"on_each_member's_sign": {"agree": 8, "disagree": 0}, "on_each_pair's_order": {"agree": 23, "disagree": 1, "too_close_to_tell": 4}}, "PBEsol against r2SCAN": {"on_each_member's_sign": {"agree": 8, "disagree": 0}, "on_each_pair's_order": {"agree": 24, "disagree": 1, "too_close_to_tell": 3}, "mean_difference": 0.0438, "mean_absolute_difference_as_percent_of_the_mean_size": 10.4, "mean_absolute_difference_in_changes_between_members_as_percent_of_their_mean_size": 14.9}, "RPBE against r2SCAN": {"on_each_member's_sign": {"agree": 8, "disagree": 0}, "on_each_pair's_order": {"agree": 23, "disagree": 0, "too_close_to_tell": 5}, "mean_difference": 0.108, "mean_absolute_difference_as_percent_of_the_mean_size": 24.1, "mean_absolute_difference_in_changes_between_members_as_percent_of_their_mean_size": 9.9}, "r2SCAN+rVV10 against r2SCAN": {"on_each_member's_sign": {"agree": 8, "disagree": 0}, "on_each_pair's_order": {"agree": 25, "disagree": 0, "too_close_to_tell": 3}, "mean_difference": -0.0075, "mean_absolute_difference_as_percent_of_the_mean_size": 3.9, "mean_absolute_difference_in_changes_between_members_as_percent_of_their_mean_size": 5.4}}}, {"quantity": "the change in the peak of the rigid traction, in per cent", "methods_and_checks": ["The work of separation is the energy to part the crystal at a cut, per unit area, and so is the sum of the two new faces' energies. The rigid one moves the two sides apart with no atom relaxed, and the traction is its slope with the opening. The relaxed work's change for each guest is the guest's energy on the new face less that in the crystal, which is the segregation energy in Rice and Wang's theory of embrittlement. A negative one weakens the crystal. The number of guests is fixed, as in a fast fracture, and every cell is neutral. r²SCAN relaxed a member in VASP 6.6.1 (a patched build), and any other functional is a single point on its structures, strained to its own lattice but for HSE06 and r²SCAN+rVV10. On the cases calculated so far, the main method missed its check against published measurements, most of them taken from abstracts or at second hand: against solutes' measured enthalpies of segregation to elements' surfaces, the sign was right in 63 of 69. The size was off by 85% (0.33 eV) at the median of 30, and typically 1.7 times the measured one, and the order was right in 87% of the pairs whose measurements differ by over 30%."], "members": [{"member": "Al", "r2SCAN": -6.2, "PBEsol": -13.6, "RPBE": -5.5, "r2SCAN+rVV10": -8.5}, {"member": "S", "r2SCAN": -50.6, "PBEsol": -45.9, "RPBE": -53.3, "r2SCAN+rVV10": -47.5}, {"member": "Mn", "r2SCAN": 7.1, "PBEsol": 22.8, "RPBE": 19.3, "r2SCAN+rVV10": 6.1}, {"member": "Ru", "note": "From either of two starts, a single point for PBEsol's value kept under half the moments of the state that it repeats, so it may be another magnetic state's. From either of two starts, a single point for RPBE's value kept under half the moments of the state that it repeats, so it may be another magnetic state's.", "r2SCAN": 23.7, "PBEsol": 25.8, "RPBE": 36.3, "r2SCAN+rVV10": 23.0}, {"member": "Ag", "r2SCAN": -34.9, "PBEsol": -28.9, "RPBE": -35.1, "r2SCAN+rVV10": -31.4}, {"member": "In", "r2SCAN": -67.0, "PBEsol": -60.9, "RPBE": -63.7, "r2SCAN+rVV10": -62.3}, {"member": "Sn", "r2SCAN": -67.0, "PBEsol": -60.4, "RPBE": -63.6, "r2SCAN+rVV10": -62.3}, {"member": "Bi", "note": "The guests by themselves part the crystal by 1.7 Å, so the work is only what is left of it. A work under about 0.02 J/m², or a traction under about 0.5 GPa, is within its error of zero.", "r2SCAN": -75.1, "PBEsol": -68.1, "RPBE": -76.6, "r2SCAN+rVV10": -69.8}], "agreement": {"margin": 1.0, "all methods": {"on_each_member's_sign": {"agree": 8, "disagree": 0}, "on_each_pair's_order": {"agree": 27, "disagree": 0, "too_close_to_tell": 1}}, "PBEsol against r2SCAN": {"on_each_member's_sign": {"agree": 8, "disagree": 0}, "on_each_pair's_order": {"agree": 27, "disagree": 0, "too_close_to_tell": 1}, "mean_difference": 5.1, "mean_absolute_difference_as_percent_of_the_mean_size": 16.8, "mean_absolute_difference_in_changes_between_members_as_percent_of_their_mean_size": 15.2}, "RPBE against r2SCAN": {"on_each_member's_sign": {"agree": 8, "disagree": 0}, "on_each_pair's_order": {"agree": 27, "disagree": 0, "too_close_to_tell": 1}, "mean_difference": 3.47, "mean_absolute_difference_as_percent_of_the_mean_size": 11.0, "mean_absolute_difference_in_changes_between_members_as_percent_of_their_mean_size": 15.0}, "r2SCAN+rVV10 against r2SCAN": {"on_each_member's_sign": {"agree": 8, "disagree": 0}, "on_each_pair's_order": {"agree": 27, "disagree": 0, "too_close_to_tell": 1}, "mean_difference": 2.16, "mean_absolute_difference_as_percent_of_the_mean_size": 7.6, "mean_absolute_difference_in_changes_between_members_as_percent_of_their_mean_size": 7.8}}}]}